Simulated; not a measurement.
{"formula": "FrAgF3", "space_group": "I4/mcm", "property": "Bader charges", "method": {"name": "r²SCAN, with Bader's analysis of the density", "program": "our DFT code", "known_error": "In our tests on over 100 crystals, our DFT code's and VASP's mean charges of an element differed by 0.01 e in the median, and by about 0.3 e at most, in perchlorates, where our DFT code's match a calculation with all the electrons."}, "notes": ["A Bader charge is not an oxidation state: in a salt it's usually smaller, and in an alloy it also counts how the atoms share the space.", "Our own script averages the atoms' charges, and gives any maximum of the density on a bond between two like atoms of a non-metal or metalloid to those atoms.", "The values leave out spin–orbit coupling.", "The remaining notes are on the crystal's structure and ground state.", "Nearly all the compounds of Fr from which the hull is built are copies of like elements' compounds, so a missing competing phase is likelier than usual.", "r²SCAN can choose the wrong magnetic order, or give one to a crystal that really has none."], "caution": "The crystal's structure or ground state is in some doubt; see the notes after the results.", "structure": {"cell": {"a": 6.573, "c": 8.608}, "sites": [["Fr", "4a", 0, 0, 0.25], ["Ag", "4d", 0, 0.5, 0], ["F", "4b", 0, 0.5, 0.25], ["F", "8h", 0.2228, 0.7228, 0]], "relaxed_in": "r²SCAN", "starting_structure": "a guess, made by putting other elements into another crystal's structure, with its cell estimated from like compounds, by learned potentials and a fit to DFT's volumes"}, "values": {"mean_charges_e": {"Fr": 0.94, "Ag": 1.21, "F": -0.72}, "mean_basin_volumes_Å3": {"Fr": 34.9, "Ag": 15.3, "F": 14.3}}, "ground_state": {"method": "r²SCAN", "program": "our DFT code", "energy_above_hull_meV_per_atom": 0, "magnetic_order": "antiferromagnetic"}, "notes_on_the_results": {"notes": ["The remaining notes are on the crystal's structure and ground state.", "Without a U, the gap in r²SCAN of a compound with moments on an open d shell can be several times too narrow."]}, "run_times": {"this_property": ["Our DFT code, r²SCAN single point with Bader charges (20 atoms, 96 k-points, spin-polarised): 25 s on 16 vCPUs (Intel Xeon)."]}}